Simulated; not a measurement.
{"material": "Pn-3m Cu₂O(110) on P2₁/m HfS₃(001)", "family": "junctions of semiconductors and insulators", "design": {"substrate": "HfS3", "film": "Cu2O", "fit": 1}, "method": "One abrupt interface between two stoichiometric slabs in vacuum, at 0 K, with the film strained to the substrate. Indices are on the axes of each space group's standard setting. Each crystal was relaxed beforehand in r²SCAN+rVV10 in VASP. The learned potential PET-MAD ranked its faces and endings, and with D3 chose the arrangement, and but for magnetic metals and some other magnets set the film's thinning and inner displacements and each slab's far face, which DFT holds as they are. r²SCAN+rVV10 in our DFT code (PAW, 480 eV, dipole correction) relaxed up to 6 Å on each side of the interface, and the same atoms of each slab alone, for up to three pairs of endings. The values are those of the pair with the highest work of separation less the cost of its two cuts, which is the potential's less what the bare slabs gain in DFT. That pair's bare film is then compared, by its shape, with a table, made once beforehand, of the substrates that this library's calculations relaxed for the same cut of its face. Here the most like of them lies clearly above the lowest in a cell that tiles this one, of those with no more paired anions. So the film is also started from that lowest slab, strained to fit, and relaxed and run in the same way as the search's. It ends 0.32 J/m² lower, so the work of separation, the film's bare levels and the dipole are that film's. The field that carries the film's band edges to the interface in the joined cell is still fitted with the search's own film. Band edges are those of the unstrained bulk crystals in HSE06, plus any spin–orbit shift, lined up by the atoms' potentials in each slab's middle, and followed to the interface along any field there. The spin–orbit shifts of HfS₃ and Cu₂O are from r²SCAN in VASP. For HfS₃, VASP's first run ended with a residual of over 0.02 in its density, so the shifts are a second's, which left the kinetic energy's density unmixed.", "check_against_measurements": {"summary": "The valence offsets were compared with published measurements on 103 pairs, whatever face was measured, and the conduction offsets on 40, many of them derived from measured gaps. They were 0.91 and 0.93 eV off (root mean square). Half of the valence offsets were within 0.38 eV, but 19 missed by over 1 eV, and the worst by 3.9 eV. Sorted afterwards, those with a face that is said to be made neutral by a partly filled plane, or with a warning of a field, did no better than predicting no change, and those with a gap of over 6 eV were about 1.2 eV off. The work and the dipole are unchecked. About a fifth of the library was added after this comparison: most of its magnets, ordered alloys and semimetals, every crystal of over 24 atoms, and those with Pr, Nd or a noble gas.", "properties": {"valence offset": {"bar": "missed, with a mean error in a change of 0.92 eV, against a bar of 0.35 and 1.76 for predicting no change", "least_change_taken_as_resolved": "0.95 eV"}, "conduction offset": {"bar": "missed, with a mean error in a change of 0.70 eV, against a bar of 0.35 and 1.42 for predicting no change", "least_change_taken_as_resolved": "0.95 eV"}}}, "warnings": ["Nothing tests how far the two crystals would react in time, or whether this interface could be grown. Other faces, endings or oxygen contents can give very different values."], "caution": "Some of these results are doubtful; see the notes after them.", "substrate": {"formula": "HfS3", "space_group": "P2_1/m", "lattice_lengths_A": [5.096, 3.591, 8.996], "face": "(001)", "cells_in_the_ending": 1, "outer_planes_before_relaxing": "S₂, Hf at 1.6 Å, S at 2.5 Å", "on_the_relaxed_bare_face": "each element's outermost atom lies at a depth of 0.0 Å for S and 1.6 Å for Hf", "hse06_gap_eV": 1.93, "r2scan_rvv10_gap_without_spin_orbit_coupling_eV": 1.41, "spin_orbit_coupling_included": true, "bare_ionisation_energy_eV": 6.53, "bare_electron_affinity_eV": 4.6}, "film": {"formula": "Cu2O", "space_group": "Pn-3m", "lattice_lengths_A": [4.24, 4.24, 4.24], "face": "(110)", "cells_in_the_ending": 1, "outer_planes_before_relaxing": "Cu, Cu₂O₂ at 1.5 Å, Cu₂ at 3.0 Å (the cut goes through a plane of Cu₂, and leaves it partly filled, with Cu)", "on_the_relaxed_bare_face": "each element's outermost atom lies at a depth of 0.0 Å for Cu and 0.2 Å for O", "note": "The lattice lengths are the unstrained crystal's, and the bare levels the strained film's.", "hse06_gap_eV": 1.95, "r2scan_rvv10_gap_without_spin_orbit_coupling_eV": 0.79, "spin_orbit_coupling_included": true, "bare_ionisation_energy_eV": 5.34, "bare_electron_affinity_eV": 3.39}, "fit": "2 cells of Cu₂O(110) on 3 of HfS₃(001), with [1-10] along [1-10], in 54.9 Å² and 168 atoms; the film is strained by +4.1% and +3.7% in the plane and −6.8% along its normal", "values": {"valence_offset_eV": 0.17, "conduction_offset_eV": 0.2, "work_of_separation_J_per_m2": 0.72, "shortest_distance_across_A": 2.17, "interface_dipole_eV": -1.01, "alignment": "staggered (type II), with the lower conduction edge in HfS₃ and the higher valence edge in Cu₂O"}, "standard_errors": {}, "definitions": {"valence_offset_eV": "The film's valence edge less the substrate's.", "conduction_offset_eV": "The film's conduction edge less the substrate's.", "work_of_separation_J_per_m2": "The energy to part the interface into two relaxed slabs, with the film still strained.", "shortest_distance_across_A": "The shortest distance between an atom of the substrate and one of the film.", "interface_dipole_eV": "How far joining raises the film's levels against the substrate's, from where a common vacuum level puts them."}, "search": ["the learned potential PET-MAD, with D3's dispersion, relaxed 32 placings, and has a work of separation of 1.16 J/m² for this one, against its own bare slabs", "HfS₃ ends, before relaxing and in one cell of its face, in S₂, Hf at 1.6 Å, S at 2.5 Å", "Cu₂O ends, before relaxing and in one cell of its face, in Cu, Cu₂O₂ at 1.5 Å, Cu₂ at 3.0 Å (the cut goes through a plane of Cu₂, and leaves it partly filled, with Cu)"], "other_endings": [], "bonding": "shortest distance across 2.17 Å (Cu–S, the film's atom first); contacts within 1.17 times their covalent radii and 0.7 Å of both atoms' shortest: Cu–S 7.3 per nm² at 2.17–2.29 Å", "structure": {"cell_A": [[3.591, 5.096, 0.0], [-7.182, 5.096, 0.0], [0.0, 0.0, 60.48]], "symbols": "S S Hf S S Hf S S S S Hf S S Hf S S S S Hf S S Hf S S S S Hf S S Hf S S S S Hf S S Hf S S S S Hf S S Hf S S S S Hf S S Hf S S S S Hf S S Hf S S S S Hf S S Hf S S Cu Cu Cu O O Cu Cu Cu Cu O O Cu Cu Cu Cu O O Cu Cu Cu Cu O O Cu Cu Cu Cu O O Cu Cu Cu Cu O O Cu Cu Cu Cu O O Cu Cu Cu Cu O O Cu Cu Cu Cu O O Cu Cu Cu Cu O O Cu Cu Cu Cu O O Cu Cu Cu Cu O O Cu Cu Cu Cu O O Cu Cu Cu Cu O O Cu Cu Cu Cu O O Cu Cu Cu Cu O O Cu", "substrate_atoms": 72, "positions_from_the_learned_potential_A": [[-6.28, 4.94, 7.0], [-2.7, 7.01, 7.01], [-0.9, 5.97, 8.56], [-4.49, 3.43, 9.46], [-2.69, 5.97, 10.41], [-2.69, 8.52, 11.3], [-0.9, 7.48, 12.85], [-4.49, 4.45, 12.86], [-2.69, 6.12, 15.91], [-2.69, 8.19, 15.92], [-0.9, 7.15, 17.47], [-4.49, 4.6, 18.37], [-2.69, 7.15, 19.32], [-6.28, 4.6, 20.22], [-4.49, 3.56, 21.77], [-0.9, 5.63, 21.78], [-2.69, 7.3, 24.82], [-2.69, 9.37, 24.84], [-4.49, 3.23, 26.39], [-0.93, 5.79, 27.32], [-2.72, 8.32, 28.2], [-2.71, 5.79, 29.26], [-4.52, 4.3, 30.52], [-0.9, 7.21, 30.63], [0.9, 4.94, 7.0], [0.89, 1.92, 7.01], [-4.49, 5.97, 8.56], [-4.49, 8.52, 9.46], [-6.29, 5.97, 10.41], [0.9, 3.42, 11.3], [-4.49, 7.48, 12.85], [2.69, 4.45, 12.86], [-6.28, 6.12, 15.91], [0.9, 3.1, 15.92], [-4.49, 7.15, 17.47], [2.69, 4.6, 18.37], [0.9, 2.05, 19.32], [0.9, 4.6, 20.22], [-4.49, 8.65, 21.77], [-4.49, 5.63, 21.78], [0.9, 2.2, 24.82], [0.9, 4.28, 24.84], [-4.49, 8.33, 26.39], [-4.46, 5.77, 27.31], [0.9, 3.23, 28.22], [-6.26, 5.72, 29.15], [2.68, 4.74, 30.7], [-4.52, 7.04, 30.59], [-2.69, 4.94, 7.0], [-2.7, 1.92, 7.01], [-0.9, 0.88, 8.56], [-0.9, 3.43, 9.46], [0.9, 5.97, 10.41], [-2.69, 3.42, 11.3], [-0.9, 2.38, 12.85], [-0.9, 4.45, 12.86], [0.9, 6.12, 15.91], [-2.69, 3.1, 15.92], [-0.9, 2.05, 17.47], [-0.9, 4.6, 18.37], [-2.69, 2.05, 19.32], [-2.69, 4.6, 20.22], [-0.9, 3.56, 21.77], [2.69, 5.63, 21.78], [-2.69, 2.2, 24.82], [-2.69, 4.28, 24.84], [-0.9, 3.23, 26.39], [-0.9, 0.68, 27.31], [-2.67, 3.24, 28.21], [0.85, 5.83, 29.17], [-0.86, 4.67, 30.67], [-0.89, 1.75, 30.58], [-2.42, 8.47, 53.48], [-6.43, 5.64, 52.78], [-4.7, 8.11, 52.78], [-0.93, 7.41, 52.9], [-4.74, 6.3, 52.84], [-3.73, 5.58, 51.51], [-1.71, 7.97, 51.26], [-4.58, 8.11, 50.05], [-6.4, 5.55, 50.05], [-2.72, 4.86, 50.11], [-2.84, 8.78, 50.02], [-1.84, 8.06, 48.67], [-3.63, 5.52, 48.67], [-6.33, 5.51, 47.27], [-4.54, 8.06, 47.27], [-0.87, 7.37, 47.27], [-4.61, 6.21, 47.27], [-3.64, 5.52, 45.88], [-1.84, 8.06, 45.87], [-4.53, 8.06, 44.48], [-6.33, 5.52, 44.48], [-2.66, 4.82, 44.48], [-2.81, 8.76, 44.48], [-1.84, 8.06, 43.08], [-3.63, 5.52, 43.08], [-6.33, 5.51, 41.68], [-4.54, 8.06, 41.68], [-0.87, 7.37, 41.68], [-4.61, 6.21, 41.69], [-3.64, 5.52, 40.29], [-1.84, 8.06, 40.29], [-4.53, 8.06, 38.89], [-6.33, 5.52, 38.89], [-2.66, 4.82, 38.89], [-2.81, 8.76, 38.89], [-1.84, 8.06, 37.5], [-3.63, 5.52, 37.49], [-6.34, 5.52, 36.13], [-4.53, 8.08, 36.11], [-0.87, 7.38, 36.11], [-4.63, 6.23, 36.14], [-3.6, 5.53, 34.78], [-1.87, 8.07, 34.71], [-4.5, 8.01, 33.39], [-6.33, 5.49, 33.46], [-2.62, 4.83, 33.41], [-2.84, 8.77, 33.38], [-3.77, 5.72, 32.16], [1.17, 5.93, 53.48], [-2.84, 3.1, 52.78], [-1.1, 5.57, 52.78], [2.66, 4.87, 52.9], [-1.15, 3.75, 52.84], [-0.14, 3.03, 51.51], [1.89, 5.42, 51.26], [-0.99, 5.56, 50.05], [-2.8, 3.0, 50.05], [0.87, 2.31, 50.11], [0.75, 6.23, 50.02], [1.75, 5.52, 48.67], [-0.04, 2.97, 48.67], [-2.74, 2.96, 47.27], [-0.94, 5.52, 47.27], [2.72, 4.82, 47.27], [-1.02, 3.66, 47.27], [-0.04, 2.97, 45.88], [1.75, 5.52, 45.87], [-0.94, 5.51, 44.48], [-2.74, 2.97, 44.48], [0.93, 2.27, 44.48], [0.78, 6.21, 44.48], [1.75, 5.52, 43.08], [-0.04, 2.97, 43.08], [-2.74, 2.96, 41.68], [-0.94, 5.52, 41.68], [2.72, 4.82, 41.68], [-1.02, 3.66, 41.69], [-0.04, 2.97, 40.29], [1.75, 5.52, 40.29], [-0.94, 5.51, 38.89], [-2.74, 2.97, 38.89], [0.93, 2.27, 38.89], [0.78, 6.21, 38.89], [1.75, 5.52, 37.5], [-0.04, 2.97, 37.49], [-2.74, 2.98, 36.12], [-0.93, 5.53, 36.1], [2.72, 4.83, 36.11], [-1.03, 3.69, 36.13], [-0.03, 2.95, 34.77], [1.75, 5.55, 34.71], [-0.88, 5.51, 33.4], [-2.7, 2.98, 33.46], [0.93, 2.25, 33.38], [0.79, 6.27, 33.38], [-0.24, 3.21, 32.2]], "relaxed_positions_A": [[-6.28, 4.94, 7.0], [-2.7, 7.01, 7.01], [-0.9, 5.97, 8.56], [-4.49, 3.43, 9.46], [-2.69, 5.97, 10.41], [-2.69, 8.52, 11.3], [-0.9, 7.48, 12.85], [-4.49, 4.45, 12.86], [-2.69, 6.12, 15.91], [-2.69, 8.19, 15.92], [-0.9, 7.15, 17.47], [-4.49, 4.6, 18.37], [-2.69, 7.15, 19.32], [-6.28, 4.6, 20.22], [-4.49, 3.56, 21.77], [-0.9, 5.63, 21.78], [-2.69, 7.3, 24.82], [-2.69, 9.37, 24.84], [-4.49, 3.23, 26.39], [-0.92, 5.78, 27.32], [-2.69, 8.32, 28.23], [-2.74, 5.78, 29.19], [-4.48, 4.41, 30.59], [-0.9, 6.9, 30.71], [0.9, 4.94, 7.0], [0.89, 1.92, 7.01], [-4.49, 5.97, 8.56], [-4.49, 8.52, 9.46], [-6.29, 5.97, 10.41], [0.9, 3.42, 11.3], [-4.49, 7.48, 12.85], [2.69, 4.45, 12.86], [-6.28, 6.12, 15.91], [0.9, 3.1, 15.92], [-4.49, 7.15, 17.47], [2.69, 4.6, 18.37], [0.9, 2.05, 19.32], [0.9, 4.6, 20.22], [-4.49, 8.65, 21.77], [-4.49, 5.63, 21.78], [0.9, 2.2, 24.82], [0.9, 4.28, 24.84], [-4.49, 8.33, 26.39], [-4.49, 5.78, 27.3], [0.9, 3.23, 28.23], [-6.25, 5.75, 29.21], [2.69, 4.67, 30.73], [-4.51, 7.14, 30.58], [-2.69, 4.94, 7.0], [-2.7, 1.92, 7.01], [-0.9, 0.88, 8.56], [-0.9, 3.43, 9.46], [0.9, 5.97, 10.41], [-2.69, 3.42, 11.3], [-0.9, 2.38, 12.85], [-0.9, 4.45, 12.86], [0.9, 6.12, 15.91], [-2.69, 3.1, 15.92], [-0.9, 2.05, 17.47], [-0.9, 4.6, 18.37], [-2.69, 2.05, 19.32], [-2.69, 4.6, 20.22], [-0.9, 3.56, 21.77], [2.69, 5.63, 21.78], [-2.69, 2.2, 24.82], [-2.69, 4.28, 24.84], [-0.9, 3.23, 26.39], [-0.88, 0.68, 27.32], [-2.69, 3.22, 28.23], [0.9, 5.78, 29.15], [-0.88, 4.69, 30.67], [-0.9, 1.74, 30.67], [-2.46, 8.53, 53.56], [-6.47, 5.7, 52.86], [-4.74, 8.17, 52.86], [-0.98, 7.47, 52.98], [-4.78, 6.36, 52.92], [-3.77, 5.64, 51.58], [-1.75, 8.02, 51.34], [-4.63, 8.16, 50.13], [-6.44, 5.6, 50.13], [-2.76, 4.92, 50.19], [-2.89, 8.83, 50.09], [-1.88, 8.12, 48.75], [-3.68, 5.57, 48.74], [-6.37, 5.56, 47.35], [-4.58, 8.12, 47.35], [-0.91, 7.42, 47.35], [-4.65, 6.26, 47.35], [-3.68, 5.57, 45.95], [-1.88, 8.12, 45.95], [-4.57, 8.11, 44.56], [-6.37, 5.57, 44.56], [-2.71, 4.87, 44.56], [-2.86, 8.81, 44.56], [-1.88, 8.12, 43.16], [-3.68, 5.57, 43.16], [-6.37, 5.56, 41.76], [-4.58, 8.12, 41.76], [-0.91, 7.42, 41.76], [-4.65, 6.26, 41.76], [-3.68, 5.57, 40.37], [-1.88, 8.12, 40.36], [-4.57, 8.11, 38.97], [-6.37, 5.57, 38.97], [-2.71, 4.87, 38.97], [-2.86, 8.81, 38.97], [-1.88, 8.12, 37.57], [-3.68, 5.57, 37.57], [-6.39, 5.59, 36.19], [-4.59, 8.14, 36.18], [-0.91, 7.44, 36.19], [-4.67, 6.29, 36.22], [-3.67, 5.58, 34.83], [-1.88, 8.16, 34.78], [-4.5, 8.11, 33.47], [-6.33, 5.59, 33.52], [-2.69, 4.94, 33.42], [-2.84, 8.87, 33.43], [-3.9, 5.84, 32.22], [1.13, 5.98, 53.56], [-2.88, 3.15, 52.86], [-1.15, 5.62, 52.86], [2.61, 4.92, 52.98], [-1.19, 3.81, 52.92], [-0.18, 3.09, 51.58], [1.84, 5.47, 51.34], [-1.03, 5.62, 50.13], [-2.85, 3.05, 50.13], [0.83, 2.37, 50.19], [0.71, 6.29, 50.09], [1.71, 5.57, 48.75], [-0.09, 3.02, 48.74], [-2.78, 3.01, 47.35], [-0.99, 5.57, 47.35], [2.68, 4.87, 47.35], [-1.06, 3.72, 47.35], [-0.09, 3.02, 45.95], [1.71, 5.57, 45.95], [-0.98, 5.56, 44.56], [-2.78, 3.02, 44.56], [0.88, 2.33, 44.56], [0.73, 6.26, 44.56], [1.71, 5.57, 43.16], [-0.09, 3.02, 43.16], [-2.78, 3.01, 41.76], [-0.99, 5.57, 41.76], [2.68, 4.87, 41.76], [-1.06, 3.72, 41.76], [-0.09, 3.02, 40.37], [1.71, 5.57, 40.36], [-0.98, 5.56, 38.97], [-2.78, 3.02, 38.97], [0.88, 2.33, 38.97], [0.73, 6.26, 38.97], [1.71, 5.57, 37.57], [-0.09, 3.02, 37.57], [-2.79, 3.03, 36.19], [-0.99, 5.59, 36.18], [2.67, 4.89, 36.18], [-1.07, 3.73, 36.2], [-0.04, 3.02, 34.83], [1.69, 5.64, 34.8], [-0.95, 5.62, 33.53], [-2.75, 3.08, 33.52], [0.94, 2.36, 33.43], [0.72, 6.36, 33.46], [-0.33, 3.28, 32.26]], "largest_force_eV_per_A": 0.019}, "notes_on_the_results": {"warnings": ["Cu₂O's bare levels, and so the dipole, are those of its partly filled plane, and may be far from a real surface's. So may the line-up, where the crystals hardly bond.", "The joined cell has next to no gap in r²SCAN, so the offsets depend on how the states there are filled.", "Alone, the slab of Cu₂O has rearranged, moving an atom of Cu by 1.9 Å. Its bare levels are that slab's, and the work is measured against it.", "The joined cell is the search's own, and wasn't started again from the lower bare film, so it may not be the lowest. A lower one would have a higher work, and could have another line-up and dipole.", "The comparison with measurements had each search's own bare slabs and joined cell, so it doesn't test a work that is found this way."]}, "run_times": ["structure search with the learned potential PET-MAD and D3 (168 atoms): 297 s on 16 vCPUs (AMD EPYC).", "r²SCAN+rVV10 potentials and edges of a bulk crystal in our DFT code, 2 runs (6 to 8 atoms): 6 to 7 s each on 16 vCPUs (AMD EPYC, Intel Xeon).", "HSE06 band edges of a bulk crystal in our DFT code, 2 runs (6 to 8 atoms): 9 to 13 s each on 16 vCPUs (AMD EPYC, Intel Xeon).", "r²SCAN+rVV10 relaxation of a slab in our DFT code, 3 runs (72 to 168 atoms): 80 to 2,896 s each on 16 vCPUs (AMD EPYC).", "r²SCAN+rVV10 single point of a slab in our DFT code, 3 runs (72 to 168 atoms): 90 to 828 s each on 16 vCPUs (AMD EPYC, Intel Xeon).", "r²SCAN+rVV10 relaxation of the film that starts from the table's slab in our DFT code (96 atoms): 186 s on 16 vCPUs (Intel Xeon).", "r²SCAN+rVV10 single point of the film that starts from the table's slab in our DFT code (96 atoms): 282 s on 16 vCPUs (Intel Xeon).", "HSE06 band edges of HfS₃, at listed points and over the zone, in our DFT code (8 atoms): 8 s on 16 vCPUs (AMD EPYC).", "HSE06 band edges of Cu₂O, at listed points and over the zone, in our DFT code (6 atoms): 9 s on 16 vCPUs (AMD EPYC)."]}